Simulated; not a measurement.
{"title": "Diffusion of Pd through CoSi₂, as an interstitial", "series": ["Guests in CoSi₂, between the sites", "Pd in silicides, between the sites"], "method": "Plane-wave PAW DFT in our DFT code, in a neutral periodic cell of the ideal crystal, of fixed size, at 0 K, with no zero-point energy or spin–orbit coupling. The learned potential PET-OMat-S 1.0 proposed starting structures, and gives none of the values. r²SCAN relaxed them with quicker settings: a 2×2×2 k-mesh, a smearing of 0.2 eV, coarser grids, larger cores for a host's late metals, and plane waves that fade out around 390 eV. r²SCAN's energies are single points at those structures, on a 5×5×5 mesh (interpolated from a coarser one) with that cutoff at 510 eV and a search for lower electronic and magnetic states, and are extrapolated from a smearing of 0.1 eV to none. PBEsol, RPBE and optB86b-vdW gave single points on the coarse mesh, with spin only where r²SCAN has moments and with those structures stretched to each one's own lattice, and take r²SCAN's correction for the mesh.", "search": "Since a low form had been set aside, a wider search let a displaced atom go about 6.2 Å from the guest, in place of 4.7. That one is kept, and with the quicker settings its highest saddle lay 0.19 eV lower in r²SCAN. In it the potential found 30 forms and tried 147 paths between them. Over all the searches, r²SCAN made 69 relaxations, screened the saddles that could matter by single points, and made 36 climbing-image elastic bands, from bent starts. No saddle's vibrations were calculated. The search lets the guest push out a host atom that stays near, but adds no other defect to the ideal crystal. This is diffusion through the perfect lattice, while in a real film grain boundaries are often much faster.", "definitions": "The migration barrier is the highest saddle of the lowest path found on which the guest can travel without end, over the defect's lowest form. The highest saddle over the guest's own element is the solution energy plus the barrier. The guest comes from face-centred cubic Pd. A relaxation volume is by how much the defect would swell a free crystal, and directions are on the conventional cell's three axes.", "known_errors": "Interstitials' barriers in compounds haven't been checked against measurements. In tests, a final mesh 1.6 times as dense moved 9 barriers by 0.01 eV on average (0.4% of their size, and 0.03 eV at most), and 21 vacancies' formation energies by 0.03 eV on average (1.4% of their size, and 0.13 eV at most). Cells of twice the size moved 14 barriers by 0.09 eV on average (3.0% of their size, and 0.39 eV at most), and 12 vacancies' formation energies by 0.07 eV on average (2.3% of their size, and 0.29 eV at most). VASP in our DFT code's place moved 7 barriers by 0.01 eV on average (0.3% of their size, and 0.02 eV at most), and 4 vacancies' formation energies by 0.01 eV on average (0.3% of their size, and 0.02 eV at most). The search can miss a lower path or form. Of 53 routes that a test searched again, twice as hard and with other potentials, 4 ended with a saddle or a resting form over 0.1 eV lower, and 2 with one that much higher, by up to 23% of the barrier. ", "doubts": ["Some of these results are doubtful; see the notes after them."], "host": {"name": "CoSi₂", "structure": "fluorite", "space_group": "Fm-3m (225)", "r²SCAN lattice constants, Å": [5.316, 5.316, 5.316], "r²SCAN bulk modulus, GPa": 197, "supercell": "192 sites, at least 15.04 Å from their images", "formation energy, eV per atom": {"r²SCAN": -0.41, "PBEsol": -0.58, "RPBE": -0.41, "optB86b-vdW": -0.45}, "r²SCAN mean Bader charges, e": {"Co": -1.16, "Si": 0.58}, "r²SCAN chemical potentials, in eV from the pure elements'": {"Co-rich": {"Co": 0.0, "Si": -0.62}, "Si-rich": {"Co": -1.23, "Si": 0.0}}}, "values": {"migration barrier, eV": {"r²SCAN": 2.89, "PBEsol": 2.86, "RPBE": 2.55, "optB86b-vdW": 2.66}, "solution energy, eV": {"r²SCAN": -0.1, "PBEsol": -0.23, "RPBE": -0.01, "optB86b-vdW": 0.05}, "highest saddle over the guest's own element, eV": {"r²SCAN": 2.8, "PBEsol": 2.63, "RPBE": 2.54, "optB86b-vdW": 2.71}, "directions": "That barrier is for travel in all three dimensions.", "with the guest never resting on a host atom's site": {"lowest such form over the lowest of all, eV": {"r²SCAN": 0.62, "PBEsol": 0.47, "RPBE": 0.48, "optB86b-vdW": 0.44}, "migration barrier from that form, eV": {"r²SCAN": 4.06, "PBEsol": 3.99, "RPBE": 3.78, "optB86b-vdW": 4.0}}, "agreement": "r²SCAN, PBEsol, RPBE and optB86b-vdW put the migration barrier from 2.55 to 2.89 eV, a spread of 12% of r²SCAN's value."}, "rates": {"about": "Each is log₁₀ of a rate in s⁻¹, as ν exp(−E/kT) with that functional's energy. ν is 3.3 THz, the frequency in a sine-shaped well of the limiting hop's r²SCAN height, length and mass. That leaves out the entropy and the number of equivalent hops, which can add two or more decades, and an error of 0.1 eV is 0.75 decades at 400 °C.", "one interstitial's passages over the highest saddle": {"100 °C": {"r²SCAN": -26.5, "PBEsol": -26.2, "RPBE": -21.9, "optB86b-vdW": -23.4}, "400 °C": {"r²SCAN": -9.1, "PBEsol": -8.9, "RPBE": -6.6, "optB86b-vdW": -7.4}, "800 °C": {"r²SCAN": -1.1, "PBEsol": -0.9, "RPBE": 0.5, "optB86b-vdW": 0.0}}}, "the lowest form, in r²SCAN": {"form": "The guest is on a site of Co, 0.01 Å from its centre. An atom of Co (5.9 Å from the guest) lies off the sites, 2.41 Å from an atom of Si.", "guest's nearest atoms' distances, Å": {"Si": [2.44, 2.44, 2.45, 2.45, 2.45, 2.45, 2.45, 2.45]}, "guest's Bader charge, e": -1.48, "guest's Bader volume, Å³": 19.0, "guest's moment, μB": 0.0, "relaxation volume, Å³": 11.0, "atoms around the guest (x y z from it, Å)": "Si 1.41 1.41 -1.40; Si 1.41 1.41 1.40; Si 1.40 -1.42 1.41; Si 1.41 -1.42 -1.41; Si -1.43 1.40 1.41; Si -1.42 -1.42 1.40; Si -1.43 1.41 -1.41; Si -1.43 -1.42 -1.40"}, "the highest saddle, in r²SCAN": {"on a hop in which": "an atom of Co moves 2.73 Å and the guest moves 2.69 Å", "guest's nearest atoms' distances, Å": {"Si": [2.29, 2.29, 2.3, 2.3, 2.95, 2.95, 2.95, 2.95], "Co": [2.71, 2.71, 2.71, 2.72, 2.75]}, "guest's Bader charge, e": -1.07, "guest's Bader volume, Å³": 16.6, "guest's moment, μB": 0.0, "relaxation volume, Å³": 20.0, "atoms around the guest (x y z from it, Å)": "Si 1.59 -1.59 -0.45; Si -1.59 -1.59 -0.45; Si -1.58 1.58 -0.52; Si 1.58 1.58 -0.52; Co 0.00 2.59 0.81; Co -2.59 0.01 0.83; Co 2.59 0.01 0.82; Co 0.00 -2.59 0.85; Co 0.01 0.16 -2.74; Si 1.34 1.35 2.25; Si -1.34 1.35 2.25; Si 1.35 -1.33 2.26; Si -1.35 -1.34 2.26"}, "path": {"about": "Energies here are r²SCAN's with the quicker settings, over form A, which is the lowest with the final ones. These hops can be repeated without end, and each round advances the guest by 1.88 Å along [0 1 -1] on average.", "forms": {"A": {"energy, eV": 0.0, "form": "The guest is on a site of Co, 0.01 Å from its centre. An atom of Co (5.9 Å from the guest) lies off the sites, 2.41 Å from an atom of Si."}, "B": {"energy, eV": 0.09, "form": "The guest is on a site of Co, 0.03 Å from its centre. An atom of Co (2.6 Å from the guest) lies off the sites, 2.42 Å from an atom of Si."}, "C": {"energy, eV": 0.62, "form": "The guest lies off the sites, 2.3 Å from the nearest."}, "D": {"energy, eV": 1.65, "form": "The guest is on a site of Co, 0.09 Å from its centre. Empty or shared site: Co (3.7 Å from the guest). An atom of Co (2.6 Å from the guest) lies off the sites, 2.38 Å from an atom of Si. An atom of Co (5.8 Å from the guest) lies off the sites, 2.35 Å from an atom of Si."}, "E": {"energy, eV": 1.45, "form": "The guest is on a site of Co, 0.0 Å from its centre. Empty or shared site: Co (7.5 Å from the guest). An atom of Co (6.0 Å from the guest) lies off the sites, 2.34 Å from an atom of Si. An atom of Co (6.0 Å from the guest) lies off the sites, 2.34 Å from an atom of Si."}}, "hops": [{"from": "B", "to": "C", "in which": "an atom of Co moves 2.73 Å and the guest moves 2.69 Å", "top, eV": 2.82}, {"from": "C", "to": "B", "in which": "an atom of Co moves 2.73 Å and the guest moves 2.69 Å", "top, eV": 2.82}, {"from": "B", "to": "D", "in which": "an atom of Co moves 2.68 Å", "top, eV": 2.73}, {"from": "D", "to": "A", "in which": "an atom of Co moves 2.73 Å", "top, eV": 2.71}, {"from": "A", "to": "E", "in which": "an atom of Co moves 2.61 Å", "top, eV": 2.75}, {"from": "E", "to": "A", "in which": "an atom of Co moves 2.61 Å", "top, eV": 2.75}, {"from": "A", "to": "D", "in which": "an atom of Co moves 2.73 Å", "top, eV": 2.71}, {"from": "D", "to": "B", "in which": "an atom of Co moves 2.68 Å", "top, eV": 2.73}]}, "notes_on_the_results": {"doubts": ["The final run for another saddle fell 0.05 eV into another electronic or magnetic state, and the atoms weren't relaxed again."]}, "run_times": ["r²SCAN relaxation of the perfect supercell, in our DFT code (192 atoms): 121 s on 16 vCPUs (AMD EPYC).", "r²SCAN single points at the full cutoff, on the fine mesh with a search for lower electronic states, and on the coarse mesh, in our DFT code (192 atoms): 898 s on 32 vCPUs (AMD EPYC).", "single points in PBEsol, RPBE, optB86b-vdW, in our DFT code (192 atoms): 211 s on 8 vCPUs (AMD EPYC).", "relaxations of a reference crystal or molecule in each functional, in our DFT code, 8 runs (1 to 8 atoms): 6 to 29 s each on 8 vCPUs (AMD EPYC, Intel Xeon).", "a search for forms and paths with the learned potential PET-OMat-S 1.0, which only proposes structures, 2 runs (193 atoms): 2,903 to 3,450 s each on 8 vCPUs (AMD EPYC).", "a stretch of the search for the lowest path, which is many r²SCAN relaxations and elastic bands, in our DFT code, 10 runs (193 atoms): 15 to 4,118 s each on 16 vCPUs (AMD EPYC, Intel Xeon).", "a stretch of the search for the lowest path, which is many r²SCAN relaxations and elastic bands, in our DFT code (193 atoms): 234 s on one H100.", "r²SCAN single points at the full cutoff, on the fine mesh with a search for lower electronic states, and on the coarse mesh, in our DFT code, 9 runs (193 atoms): 65 to 109 s each on one H100.", "single points in PBEsol, RPBE, optB86b-vdW, in our DFT code (193 atoms): 145 s on one H100."]}